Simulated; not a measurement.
{"property": "local vibrational modes of a defect", "host": "orthorhombic Si₂N₂O", "formula": "Si2N2O", "defect": "F on a site of O paired with P on a site of Si", "symbol": "F_O–P_Si", "charge": "-2", "space_group_of_the_host": "Cmc2_1", "series": ["Local modes of F on a site of O paired with another defect, in orthorhombic Si₂N₂O", "Local modes of F_O–P_Si in orthorhombic Si₂N₂O, by charge", "Local modes of F_O–P_Si(-2) across hosts"], "method": "Every value is calculated by DFT, and not measured, in the plane-wave PAW program VASP 6.6.1, and is in the meta-GGA r²SCAN unless it's under another method's name. The cell has 80 sites, on the lattice of r²SCAN in our DFT code, with one mean-value k-point, a cutoff of 500 eV and the PAW files F_GW_new, N_GW_new, O_GW_new, P_GW and Si. Its charge has a uniform background, and its forces no correction for that. Each run began with a rough one in PBEsol, from neutral atoms, whose mismatch in charge can set off a BRMIX warning there. The form and spin that it starts from were the lowest at this charge in HSE06, in a search of many sites, shapes and spins in our DFT code, on an earlier build, in which this charge is stable for some Fermi levels. That leaves out states whose carrier spreads into the host's bands. Such a search misses a lower form in about 4% of cases. r²SCAN relaxed that start, and moved the light atom (F#1) by ±0.02 Å along three axes. The other force constants began as the perfect supercell's in r²SCAN, with guessed springs for new bonds. Those that a local mode needs were then calculated, by further moves along it, until at least 95% of it lay along calculated moves. That analysis is by our own code. To compare methods, the screened hybrid HSE06 and the GGAs PBEsol and RPBE were each set to relax the defect in that cell, and to move one light atom there along its stiffest axis. All keep that one lattice. Each method's own would change its values. There is no dispersion term, spin–orbit coupling, temperature or zero-point expansion of the lattice.", "lab_check": "For modes of heavier atoms, r²SCAN passed a check against 45 measured lines in semiconductors, with none in an oxide. It found no mode for one. Its harmonic values of the rest were 2.0% off on average and 9% at worst, and its changes between defects in one host were 8% off, with the right sign in 269 of the 270 that were over 3%. HSE06 was about 2% off, and PBEsol and RPBE 3 to 4% too low. Over both H and heavier atoms, 45 isotope shifts were 4.6% off. Most of the measured lines were read in abstracts, reviews and tables, and no mode in a gap of the host's bands was among them.", "known_error": "In 95 defects in oxides, nitrides and other crystals with wide gaps, a cell of about twice this size changed local modes by 0.5% on average and 2.6% at most, but for one that relaxed otherwise. A 2×2×2 k-mesh changed those of about 120 defects by 0.2% on average and 3% at most. Harder PAW files at 950 eV changed 115 defects' modes by 0.5% on average and 7% at most. Moving every atom changed three defects' by at most 0.2%. A mode near a band's edge can count as local in one cell and not in another, and one can be missed if it's weakly localised, above all in a gap, or if it lies mostly on a displaced neighbour. Under 1,000 cm⁻¹ HSE06's values, which come from its forces, are now and then rough. ", "definitions": "A local mode here lies outside the perfect crystal's phonon bands (over 1% above their top, or in a gap and 2.5% clear of them), and has at least 30% of its kinetic energy on the light atoms and their neighbours. The defect's other atoms may have modes of their own, which are given apart, and only where they were calculated and lie over 2% above the bands. The point group is that of the atoms within about 3 Å of the defect, to 0.05 Å. Modes that it makes degenerate are given as one, at their mean, since the cell's shape and its k-points can split them, and can lower the point group too. Wavenumbers are harmonic unless they're called anharmonic, and are for each element's commonest isotope. Whether a mode shows in infrared absorption or Raman scattering isn't calculated. A light atom's force constants and own wavenumbers are with every other atom held, along its three principal axes, and aren't lines of a spectrum. Its quartiles are those of the wavenumbers among which its kinetic energy along that axis is shared once all atoms move. Inside the host's bands these are rough, since they rest mostly on the perfect crystal's force constants, and are no sharp lines. A small v is a vacancy.", "structure_in_r²SCAN": {"shape": "One F lies on a 2-fold site of O, with 1 Si at 1.58 Å. One P lies between the sites, with 2 N at 1.78 to 1.81 Å and 1 Si at 2.25 Å. A 4-fold site of Si is empty, 1.67 Å from the F and 1.93 Å from the P. Those two atoms are 3.49 Å apart.", "point_group": "C1", "atoms_Å": {"F#1": "0.000 0.000 0.000", "Si#2": "1.520 -0.292 -0.312", "P#3": "-3.442 -0.486 0.267"}, "largest_force_left_eV/Å": 0.004}, "electrons_in_r²SCAN": {"net_spin_μB": 0, "least_gap_within_one_spin_at_the_k_point_eV": 3.51, "energies_of_other_net_spins_above_it_unrelaxed_eV": {"2 μB": 3.15}}, "top_of_the_host's_phonon_bands_in_r²SCAN": "1209 cm⁻¹, from the force constants of a perfect cell of 160 sites. Those lack the long-range field of the longest longitudinal optical waves, which may lie higher, or in a gap. Without that field a gap among the optical bands can also close, and a mode in it then isn't listed.", "local_modes": "In r²SCAN none was found about F#1, whose motion is shared among the host's own modes, or only weakly localised.", "light_atoms_in_r²SCAN": [{"atom": "F#1", "neighbours_Å": {"Si#2": 1.579}, "principal_axes": [{"axis": "-0.97 0.17 0.16", "force_constant_eV/Å²": 36.8, "own_wavenumber_cm⁻¹": 726, "quartiles_cm⁻¹": [270, 890, 920]}, {"axis": "0.22 0.90 0.38", "force_constant_eV/Å²": 3.64, "own_wavenumber_cm⁻¹": 228, "quartiles_cm⁻¹": [140, 180, 250]}, {"axis": "0.08 -0.40 0.91", "force_constant_eV/Å²": 2.87, "own_wavenumber_cm⁻¹": 203, "quartiles_cm⁻¹": [140, 160, 180]}]}], "own_wavenumber_of_F#1_along_its_stiffest_axis": {"by_method_cm⁻¹": {"r²SCAN": 726, "HSE06": 735, "PBEsol": 711, "RPBE": 706}, "methods'_range_as_%_of_their_mean": 4.0}, "bonds_by_method_Å": {"F#1–Si#2": {"r²SCAN": 1.579, "HSE06": 1.575, "PBEsol": 1.587, "RPBE": 1.593}}, "host_crystal": {"primitive_cell_Å": ["0.0000 0.0000 4.8559", "4.4423 2.7505 0.0000", "-4.4423 2.7505 0.0000"], "supercell_matrices": {"80 sites": [[0, 2, 0], [1, -1, -2], [-2, 1, 0]]}}, "run_times": ["r²SCAN relaxation, force constants and local modes, in VASP, in the small cell (80 atoms): 1,187 s on 16 vCPUs (AMD EPYC).", "HSE06 relaxation and displacements, in VASP, in the small cell (80 atoms): 1,889 s on 32 vCPUs (AMD EPYC).", "PBEsol relaxation and displacements, in VASP, in the small cell (80 atoms): 207 s on 16 vCPUs (AMD EPYC).", "RPBE relaxation and displacements, in VASP, in the small cell (80 atoms): 508 s on 16 vCPUs (AMD EPYC).", "r²SCAN single point at another spin, in VASP, in the small cell (80 atoms): 156 s on 16 vCPUs (AMD EPYC)."]}